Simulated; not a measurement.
{"film": "amorphous Ga–Zn oxide (Ga:Zn = 1:2)", "defect": "one F in place of an O", "series": "F atoms in place of O in amorphous Ga–Zn oxide (Ga:Zn = 1:2), from site to site", "method": "Plane-wave PAW DFT in our DFT code, at the one k-point (¼, ¼, ¼) and at the film's own fixed lattice. r²SCAN found the structures, with the middle of a smooth cutoff at 330 eV in the searches and then at 540 eV. HSE06, DD-PBE0 and HISS are single points at those structures, at 510 eV. DD-PBE0 has 1/ε∞ = 0.302 of exact exchange, by the film's calculated ε∞, and HISS is a double range-separated hybrid. An even number of electrons was relaxed without spin, and then tested for a lower magnetic state in r²SCAN, but not in the hybrids. \"HSE06, relaxed\" is no single point, but has each structure converged again in HSE06. At each charge DFT relaxed starting structures about the site. Where a first round of those gave a form of the wanted sort, with an even number of electrons, a learned potential proposed more. The lowest form of that sort was taken, which needn't be the lowest in the cell. Where hops were searched, it then settled, step by step, into any lower minimum that it reaches with its charge kept, either over less than 0.2 eV or, if that minimum is no hop away, by a way no higher than its lowest hop. The film wasn't annealed about it. At +1 it's the ion F⁻ at the chosen O's site, or within 2.5 Å of it. At −1, r²SCAN searched for a form that traps two further electrons on metals, of which one lies within 4.2 Å of that site or of the ion. Where there is none, or the level (+1/−1) lies over the conduction edge, it's a shallow donor as far as this search shows, and any such trap is at most metastable. Its starts had the ion at or beside its site, so that form and level are for an ion that has had no time to diffuse away. Parting into a neutral vacancy and a distant ion is often lower, and is estimated apart, where both were calculated. That adds the vacancy's formation energy to that of the added ion that is its cell's lowest in r²SCAN, with no interaction or barrier. Charge 0 wasn't searched, since all three traps of one electron that we tested gave it to the band in a larger cell. A hop moves the defect by over 1.5 Å, or changes which anions are bonded to each other. It keeps its charge all the way, and in r²SCAN has a barrier back of at least 0.15 eV. Ways on which the charge leaves for a band weren't aimed at, and don't count. A move of under 2.5 Å counts only if the ion both loses a metal and gains one. Changing places with an O was hardly searched. A hop may only cross the void that it's in, and leaving that can take several times as much, so the lowest doesn't show how mobile it is. Its hops were aimed at places between the film's atoms. Most leave its own site vacant, though an O may move in. Those by way of a second vacancy, which may be far lower, weren't searched. A hop's barrier is r²SCAN's highest saddle over the start, with no zero-point energy or correction for images. Where it has several, those within 0.1 eV of that one were tested too, and some lower ones, as where its prefactor is large. Its rate adds the waiting time over any of them that lengthens the wait by a quarter or more in some method. An untested one may still be the slowest. A rate is along that one way, and counts no time in any minimum but the start. A hop's end may fall further. A single hop may be undone, so these aren't the activation energies of diffusion. Climbing-image nudged elastic bands (NEBs) ran towards the likeliest neighbouring minima. A saddle was sought at each hump, and any that converged was relaxed down both sides, until saddles, or NEBs with no hump, joined the two ends, or a few rounds had run. The lowest hops found are given, with each sort of end in turn. Rates are from harmonic transition-state theory with quantum modes and no thermal expansion, times Skodje and Truhlar's tunnelling factor for a parabolic barrier. A prefactor is one saddle's rate divided by exp(−barrier/kT), so it includes the zero-point energy, which the barrier leaves out. Every method's rate has r²SCAN's prefactor, in which any other mode within 15 cm⁻¹ of zero counts as 15. The modes are the whole cell's, at the lower cutoff. Structures and charges are r²SCAN's. A way that was still unjoined after a few rounds of NEBs was dropped, unless those put it under every joined hop, in which case more were run. In, Ga and Zn count as bonded to O, F or N within 2.65, 2.35 and 2.5 Å, and to Cl within 0.35 more. Two anions are bonded within 2.1 Å, or 2.3 with Cl. A metal's count of O leaves out an added O₂. Its bond to O is broken or made if it passes that length by 0.15 Å on both sides.", "film's_making": "The film is modelled by 7 cubic, periodic and stoichiometric cells of 156 atoms, with no surface and no hydrogen of their own. A learned potential cooled each from a melt, at 30 K/ps from 1,900 to 700 K, at no pressure. Most compositions were cooled more slowly, but those like this one then tend to crystallise. 1 more of this film's cells was dropped for beginning to crystallise. r²SCAN relaxed the cells to zero pressure, though a cube keeps a shear stress of about 1 GPa, and aged them: it put a vacancy (neutral, and +2) or a proton at each O, or a hydride beside each metal atom, relaxed, undid that and relaxed again, and kept any form that was over 0.04 eV lower with no O–O or metal–metal bond. A wider search can still find lower ones. A sputtered or ALD film isn't made so, and its structure may differ.", "known_errors": "At 14 sites of seven such defects in two compositions, r²SCAN's search was repeated with about twice the starts and paths. Two, of F and Cl in an O's place, found lower starts and hadn't ended. Of the others' 14 lowest barriers, eight stayed within 0.05 eV, and six fell, by 3 to 23%, so a lower hop is often missed. Converged again in cells four times as large, in r²SCAN at the lower cutoff, 13 barriers moved by 0.06 eV (root mean square; 4% of their mean), and one of them by about 20%. Another, which moves 26 atoms, didn't converge there. At the same structures, 94 r²SCAN barriers, none of them O₂'s, differed in VASP by 0.05 eV (root mean square; 4% of their mean), and the oxide ion's by 9%. Against the RPA at the same structures, 131 barriers of F, Cl, N₂ and the oxide ion differed by 8% in r²SCAN, 4% in HSE06, 5% in DD-PBE0 and 14% in HISS (root mean squares, over their mean of 1.3 eV). These defects' prefactors weren't tested, and nor was the harmonic approximation.", "lab_check": "We know of no measured barrier or rate that is surely this defect's, so these values are unchecked.", "cell": {"atoms": "Ga24 Zn48 O84", "side_Å": 12.56, "film's_density_g/cm³": 5.14}, "site": "cell 1, site 154 (Ga2Zn), an O that was chosen at random, apart from its cell's others", "charges": [{"charge": "+1", "start": {"it_is": "a fluoride ion", "its_anions": [{"atom": "F", "its_metals_(and_how_many_O_each_has)": "Ga at 1.91 Å (4 O), Zn at 2.14 Å (3 O)", "Bader_charge_e": -0.79}]}, "search": "18 relaxations at neighbouring places, 11 NEBs and 13 saddles, some of which may be the same", "hops": [{"hop": "F moves to another place", "its_move_Å": 3.0, "its_metals": {"kept": "Ga", "lost": "Zn", "gained": "Zn2"}, "from_its_site_at_the_start_and_the_end_Å": [0.3, 2.8], "an_O_ends_within_1_Å_of_where_it_was": false, "saddles_on_the_way": 1, "film's_change": {"furthest_move": "F by 3.00 Å", "move_over_0.5_Å": "1 F, 2 O and 1 Zn", "bonds_broken": "2 Zn–O", "bonds_made": "1 Zn–O"}, "saddle": {"its_unstable_mode_moves_most": "F", "its_anions": [{"atom": "F", "its_metals_(and_how_many_O_each_has)": "Ga at 1.89 Å (4 O), Ga at 2.20 Å (4 O), Zn at 2.30 Å (4 O)", "Bader_charge_e": -0.81}], "atoms_within_3.5_Å_of_the_moving_F_xyz": "F 0.00 0.00 0.00; Ga 1.69 -0.71 -0.48; Ga -2.19 -0.14 0.16; Zn 0.18 2.23 -0.49; O -1.78 1.60 -0.35; O 1.94 1.29 -0.95; O -1.59 -1.45 1.33; O 0.77 -2.37 -0.85; O 2.43 -0.92 1.16; Zn -0.67 -2.93 0.36; Zn -0.52 -1.03 2.90; O -2.97 -0.95 -1.31", "imaginary_wavenumber_cm⁻¹": 91}, "end": {"it_is": "a fluoride ion", "its_anions": [{"atom": "F", "its_metals_(and_how_many_O_each_has)": "Ga at 2.08 Å (4 O), Zn at 2.37 Å (4 O), Zn at 2.40 Å (4 O)", "Bader_charge_e": -0.82}]}, "end_over_the_start_eV": {"r²SCAN": 0.96, "HSE06": 0.99, "DD-PBE0": 0.96, "HISS": 0.94, "HSE06, relaxed": 0.99}, "barrier_eV": {"r²SCAN": 1.27, "HSE06": 1.28, "DD-PBE0": 1.26, "HISS": 1.26, "HSE06, relaxed": 1.29}, "barrier's_range_across_methods": {"eV": 0.03, "percent_of_their_mean": 2}, "zero-point_change_eV": 0.03, "rates": {"100 °C": {"prefactor_THz": 1.2, "log10_of_the_rate_per_second": {"r²SCAN": -5.1, "HSE06": -5.3, "DD-PBE0": -4.9, "HISS": -4.9, "HSE06, relaxed": -5.3}, "range_in_decades": 0.4}, "250 °C": {"prefactor_THz": 1.4, "log10_of_the_rate_per_second": {"r²SCAN": -0.1, "HSE06": -0.2, "DD-PBE0": 0.0, "HISS": 0.0, "HSE06, relaxed": -0.3}, "range_in_decades": 0.3}, "400 °C": {"prefactor_THz": 1.5, "log10_of_the_rate_per_second": {"r²SCAN": 2.7, "HSE06": 2.6, "DD-PBE0": 2.8, "HISS": 2.8, "HSE06, relaxed": 2.5}, "range_in_decades": 0.2}}}], "barriers_of_the_other_hops_that_were_found,_in_r²SCAN_at_the_lower_cutoff_eV": [1.43, 1.87, 3.1]}], "note_on_the_runs": "A run of rough relaxations has up to four, with the time of all and the steps of the longest.", "run_times": ["rough r²SCAN relaxations of a search, in our DFT code, 5 runs (156 atoms): 447 to 845 s each on 4 vCPUs (AMD EPYC, Intel Xeon).", "rough r²SCAN bands, with their saddles and descents, in our DFT code, 11 runs (156 atoms): 439 to 2,002 s each on 4 vCPUs (AMD EPYC, AMD EPYC 9755, Intel Xeon).", "r²SCAN saddle search and single point, in our DFT code (156 atoms): 361 s on 8 vCPUs (Intel Xeon).", "single points in HSE06, DD-PBE0, HISS, with the search for lower states, in our DFT code, 2 runs (156 atoms): 41 s each on one H100.", "HSE06 saddle search and single point, in our DFT code (156 atoms): 30 s on one H100.", "r²SCAN relaxation and single point, in our DFT code (156 atoms): 417 s on 8 vCPUs (Intel Xeon).", "HSE06 relaxation and single point, in our DFT code (156 atoms): 26 s on one H100.", "the whole cell's rough r²SCAN force constants, by finite differences, in our DFT code, 2 runs (156 atoms): 181 to 184 s each on one H100."]}